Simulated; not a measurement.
{"series": "Wet etching by ClO⁻, as an oxidant, with 3 further water molecules: Ge(GeH₃)–GeH₃, with H or OH on the centre", "what_changes": "the number of OH groups on the centre", "about": "These values are gathered from the members' own records, and the series may have further members that aren't given here. A pair of members is compared in the methods that have both. The methods disagree on it if two put it in opposite orders, each by more than any stated margin, and it's otherwise too close to tell if one is within that margin. Signs are counted likewise. A percentage is null where the mean size is within the margin. Agreement between methods doesn't show that they're right.", "quantities": [{"quantity": "the free-energy barrier at 25 °C, in kJ/mol, as the largest rise from the separate reactants, their complex or an intermediate", "methods_and_checks": ["Each cluster is a free molecule, whose name gives the bond that breaks after a dash, or as atoms 1 and 2 of its SMILES, and one step's rate isn't a film's etch rate. The functionals' values are def2-TZVPD single points by PySCF 2.15.1, in SMD water unless another continuum is named, on B3LYP-D4's structures, which a learned potential proposed, and with B3LYP-D4's vibrations. Any CCSD(T) is Psi4 1.11's DLPNO, with MP2's correction to the basis limit and ωB97M-V's solvation. The separate reactants are the cluster alone, and the etchant with its waters, each at 1 mol/L but for water, which is pure. Every method's barrier is along the path whose top is the lowest found by ωB97M-V, though it may start from a minimum beside that path, and every method's highest free energy is on that same path, which needn't be the lowest by the other methods. These calculations missed their check against measurements. ωB97M-V's barriers are 13 kJ/mol (17%) off on average for molecules in water, and order 49 of 53 clearly different pairs rightly, but its differences are about as far off as the measured ones are large. Against films' etch rates it's 27 kJ/mol (30%) off for Si, Ge and their compounds, and 44 (54%) too low for metals' oxides. It orders only 24 of 35 clear pairs of films rightly, and wrongly makes nitride faster than silica in dilute HF, and Ge slower than Si in H₂O₂.", "The products' complex is the lowest oxidised form that was found, which may lie further steps beyond the last saddle.", "The search sought only the transfer of the oxidant's O, and not of its Cl, which may be much faster."], "members": [{"member": "GeH₂(GeH₃)–GeH₃", "note": "Oxidation in one step.", "ωB97M-V": 129.1, "PBE0-D3(BJ)": 113.7, "r²SCAN-D4": 83.7, "LC-ωPBE-D3(BJ)": 161.1, "ωB97M-V in C-PCM": 121.2}, {"member": "Ge(GeH₃)(OH)₂–GeH₃", "note": "Oxidation in several steps.", "ωB97M-V": 85.4, "PBE0-D3(BJ)": 71.4, "r²SCAN-D4": 40.5, "LC-ωPBE-D3(BJ)": 113.5, "ωB97M-V in C-PCM": 71.7}], "agreement": {"margin": 4.0, "all methods": {"on_each_member's_sign": {"agree": 2, "disagree": 0}, "on_each_pair's_order": {"agree": 1, "disagree": 0}}, "PBE0-D3(BJ) against ωB97M-V": {"on_each_member's_sign": {"agree": 2, "disagree": 0}, "on_each_pair's_order": {"agree": 1, "disagree": 0}, "mean_difference": -14.7, "mean_absolute_difference_as_percent_of_the_mean_size": 13.7, "mean_absolute_difference_in_changes_between_members_as_percent_of_their_mean_size": 3.2}, "r²SCAN-D4 against ωB97M-V": {"on_each_member's_sign": {"agree": 2, "disagree": 0}, "on_each_pair's_order": {"agree": 1, "disagree": 0}, "mean_difference": -45.1, "mean_absolute_difference_as_percent_of_the_mean_size": 42.1, "mean_absolute_difference_in_changes_between_members_as_percent_of_their_mean_size": 1.1}, "LC-ωPBE-D3(BJ) against ωB97M-V": {"on_each_member's_sign": {"agree": 2, "disagree": 0}, "on_each_pair's_order": {"agree": 1, "disagree": 0}, "mean_difference": 30.0, "mean_absolute_difference_as_percent_of_the_mean_size": 28.0, "mean_absolute_difference_in_changes_between_members_as_percent_of_their_mean_size": 8.9}, "ωB97M-V in C-PCM against ωB97M-V": {"on_each_member's_sign": {"agree": 2, "disagree": 0}, "on_each_pair's_order": {"agree": 1, "disagree": 0}, "mean_difference": -10.8, "mean_absolute_difference_as_percent_of_the_mean_size": 10.1, "mean_absolute_difference_in_changes_between_members_as_percent_of_their_mean_size": 13.3}}}, {"quantity": "the path's highest free energy above the separate reactants at 25 °C, in kJ/mol", "methods_and_checks": ["Each cluster is a free molecule, whose name gives the bond that breaks after a dash, or as atoms 1 and 2 of its SMILES, and one step's rate isn't a film's etch rate. The functionals' values are def2-TZVPD single points by PySCF 2.15.1, in SMD water unless another continuum is named, on B3LYP-D4's structures, which a learned potential proposed, and with B3LYP-D4's vibrations. Any CCSD(T) is Psi4 1.11's DLPNO, with MP2's correction to the basis limit and ωB97M-V's solvation. The separate reactants are the cluster alone, and the etchant with its waters, each at 1 mol/L but for water, which is pure. Every method's barrier is along the path whose top is the lowest found by ωB97M-V, though it may start from a minimum beside that path, and every method's highest free energy is on that same path, which needn't be the lowest by the other methods. These calculations missed their check against measurements. ωB97M-V's barriers are 13 kJ/mol (17%) off on average for molecules in water, and order 49 of 53 clearly different pairs rightly, but its differences are about as far off as the measured ones are large. Against films' etch rates it's 27 kJ/mol (30%) off for Si, Ge and their compounds, and 44 (54%) too low for metals' oxides. It orders only 24 of 35 clear pairs of films rightly, and wrongly makes nitride faster than silica in dilute HF, and Ge slower than Si in H₂O₂.", "The products' complex is the lowest oxidised form that was found, which may lie further steps beyond the last saddle.", "The search sought only the transfer of the oxidant's O, and not of its Cl, which may be much faster."], "members": [{"member": "GeH₂(GeH₃)–GeH₃", "ωB97M-V": 129.1, "PBE0-D3(BJ)": 113.7, "r²SCAN-D4": 83.7, "LC-ωPBE-D3(BJ)": 161.1, "ωB97M-V in C-PCM": 121.2}, {"member": "Ge(GeH₃)(OH)₂–GeH₃", "ωB97M-V": 85.4, "PBE0-D3(BJ)": 71.4, "r²SCAN-D4": 40.5, "LC-ωPBE-D3(BJ)": 113.5, "ωB97M-V in C-PCM": 71.7}], "agreement": {"margin": 4.0, "all methods": {"on_each_member's_sign": {"agree": 2, "disagree": 0}, "on_each_pair's_order": {"agree": 1, "disagree": 0}}, "PBE0-D3(BJ) against ωB97M-V": {"on_each_member's_sign": {"agree": 2, "disagree": 0}, "on_each_pair's_order": {"agree": 1, "disagree": 0}, "mean_difference": -14.7, "mean_absolute_difference_as_percent_of_the_mean_size": 13.7, "mean_absolute_difference_in_changes_between_members_as_percent_of_their_mean_size": 3.2}, "r²SCAN-D4 against ωB97M-V": {"on_each_member's_sign": {"agree": 2, "disagree": 0}, "on_each_pair's_order": {"agree": 1, "disagree": 0}, "mean_difference": -45.1, "mean_absolute_difference_as_percent_of_the_mean_size": 42.1, "mean_absolute_difference_in_changes_between_members_as_percent_of_their_mean_size": 1.1}, "LC-ωPBE-D3(BJ) against ωB97M-V": {"on_each_member's_sign": {"agree": 2, "disagree": 0}, "on_each_pair's_order": {"agree": 1, "disagree": 0}, "mean_difference": 30.0, "mean_absolute_difference_as_percent_of_the_mean_size": 28.0, "mean_absolute_difference_in_changes_between_members_as_percent_of_their_mean_size": 8.9}, "ωB97M-V in C-PCM against ωB97M-V": {"on_each_member's_sign": {"agree": 2, "disagree": 0}, "on_each_pair's_order": {"agree": 1, "disagree": 0}, "mean_difference": -10.8, "mean_absolute_difference_as_percent_of_the_mean_size": 10.1, "mean_absolute_difference_in_changes_between_members_as_percent_of_their_mean_size": 13.3}}}]}